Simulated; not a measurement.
{"property": "local vibrational modes of a defect", "host": "bixbyite Y₂O₃", "formula": "Y2O3", "defect": "Al on a site of Y paired with a vacancy of O", "symbol": "Al_Y–v_O", "charge": "0", "space_group_of_the_host": "Ia-3", "series": ["Local modes of Al on a site of Y paired with another defect, in bixbyite Y₂O₃", "Local modes of Al_Y–v_O in bixbyite Y₂O₃, by charge", "Local modes of Al_Y–v_O(0) across hosts"], "method": "Every value is calculated by DFT, and not measured, in the plane-wave PAW program VASP 6.6.1, and is in the meta-GGA r²SCAN unless it's under another method's name. The cell has 80 sites, on the lattice of r²SCAN in our DFT code, with one mean-value k-point, a cutoff of 500 eV and the PAW files Al, O_GW_new and Y_sv. Each run began with a rough one in PBEsol. The form and spin that it starts from were the lowest at this charge in HSE06, in a search of many sites, shapes and spins in our DFT code, on an earlier build, in which this charge is stable for some Fermi levels. That leaves out states whose carrier spreads into the host's bands. Such a search misses a lower form in about 4% of cases. r²SCAN relaxed that start, and moved the light atom (Al#1) by ±0.02 Å along three axes. The other force constants began as the perfect supercell's in r²SCAN, with guessed springs for new bonds. Those that a local mode needs were then calculated, by further moves along it, until at least 95% of it lay along calculated moves. That analysis is by our own code. To compare methods, the screened hybrid HSE06 and the GGAs PBEsol and RPBE were each set to relax the defect in that cell, and to move it there along the highest of those modes, up to three (only the highest of a degenerate set), allowing for a small change in their shape. All keep that one lattice. Each method's own would change its values. There is no dispersion term, spin–orbit coupling, temperature or zero-point expansion of the lattice.", "lab_check": "For modes of heavier atoms, r²SCAN passed a check against 45 measured lines in semiconductors, with none in an oxide. It found no mode for one. Its harmonic values of the rest were 2.0% off on average and 9% at worst, and its changes between defects in one host were 8% off, with the right sign in 269 of the 270 that were over 3%. HSE06 was about 2% off, and PBEsol and RPBE 3 to 4% too low. Over both H and heavier atoms, 45 isotope shifts were 4.6% off. Most of the measured lines were read in abstracts, reviews and tables, and no mode in a gap of the host's bands was among them.", "known_error": "In 95 defects in oxides, nitrides and other crystals with wide gaps, a cell of about twice this size changed local modes by 0.5% on average and 2.6% at most, but for one that relaxed otherwise. A 2×2×2 k-mesh changed those of about 120 defects by 0.2% on average and 3% at most. Harder PAW files at 950 eV changed 115 defects' modes by 0.5% on average and 7% at most. Moving every atom changed three defects' by at most 0.2%. A mode near a band's edge can count as local in one cell and not in another, and one can be missed if it's weakly localised, above all in a gap, or if it lies mostly on a displaced neighbour. Under 1,000 cm⁻¹ HSE06's values, which come from its forces, are now and then rough. ", "definitions": "A local mode here lies outside the perfect crystal's phonon bands (over 1% above their top, or in a gap and 2.5% clear of them), and has at least 30% of its kinetic energy on the light atoms and their neighbours. The defect's other atoms may have modes of their own, which are given apart, and only where they were calculated and lie over 2% above the bands. The point group is that of the atoms within about 3 Å of the defect, to 0.05 Å. Modes that it makes degenerate are given as one, at their mean, since the cell's shape and its k-points can split them, and can lower the point group too. Wavenumbers are harmonic unless they're called anharmonic, and are for each element's commonest isotope. Whether a mode shows in infrared absorption or Raman scattering isn't calculated. A light atom's force constants and own wavenumbers are with every other atom held, along its three principal axes, and aren't lines of a spectrum. Its quartiles are those of the wavenumbers among which its kinetic energy along that axis is shared once all atoms move. Inside the host's bands these are rough, since they rest mostly on the perfect crystal's force constants, and are no sharp lines. A small v is a vacancy.", "structure_in_r²SCAN": {"shape": "One Al lies 0.33 Å from a 6-fold site of Y, with 3 O at 1.84 to 1.89 Å. A 4-fold site of O is empty, 2.49 Å from the Al.", "point_group": "C1", "atoms_Å": {"Al#1": "0.000 0.000 0.000", "O#2": "1.178 0.977 -1.028", "O#3": "1.170 -0.953 1.065", "O#4": "-0.890 -1.123 -1.229", "O#5": "-1.748 -1.614 1.544"}, "largest_force_left_eV/Å": 0.007}, "electrons_in_r²SCAN": {"net_spin_μB": 0, "least_gap_within_one_spin_at_the_k_point_eV": 1.76, "energies_of_other_net_spins_above_it_unrelaxed_eV": {"2 μB": 1.06}}, "top_of_the_host's_phonon_bands_in_r²SCAN": "619 cm⁻¹, from the force constants of a perfect cell of 160 sites. Those lack the long-range field of the longest longitudinal optical waves, which may lie higher, or in a gap. Without that field a gap among the optical bands can also close, and a mode in it then isn't listed.", "local_modes": [{"r²SCAN_wavenumber_cm⁻¹": 626, "degeneracy": 1, "lies": "1% above the host's phonon bands, but so near them that the longest longitudinal optical waves, which the cell lacks, may reach it", "motion": "It's mostly a motion of other atoms, with under a tenth of its kinetic energy on Al#1.", "shares_of_its_kinetic_energy": {"O#2": 0.18, "O#5": 0.17, "Al#1": 0.07, "O#3": 0.03}, "moves_for_a_longest_of_1": {"Al#1": "-0.42 -0.25 0.07", "O#2": "0.64 0.48 -0.60", "O#3": "0.30 -0.19 0.24", "O#4": "0.19 0.24 -0.02", "O#5": "0.34 0.34 0.82"}, "changes_of_bonds_with_those_moves": {"Al#1–O#2": 1.44, "Al#1–O#3": 0.52, "Al#1–O#4": -0.51}, "by_method_cm⁻¹": {"r²SCAN": 626, "HSE06": 622, "PBEsol": 597, "RPBE": 609}, "methods'_range_as_%_of_their_mean": 4.8}], "modes_above_the_bands_on_the_defect's_other_atoms": [{"r²SCAN_wavenumber_cm⁻¹": 636, "atom_with_the_largest_share": "O (16%), 2.8 Å from the nearest light atom, with Y at 2.16 Å, Y at 2.19 Å and Y at 2.19 Å"}], "light_atoms_in_r²SCAN": [{"atom": "Al#1", "neighbours_Å": {"O#2": 1.844, "O#3": 1.847, "O#4": 1.888}, "principal_axes": [{"axis": "-0.25 0.50 -0.83", "force_constant_eV/Å²": 15.6, "own_wavenumber_cm⁻¹": 396, "quartiles_cm⁻¹": [230, 330, 510]}, {"axis": "0.83 0.55 0.09", "force_constant_eV/Å²": 14.3, "own_wavenumber_cm⁻¹": 380, "quartiles_cm⁻¹": [240, 330, 470]}, {"axis": "0.50 -0.67 -0.56", "force_constant_eV/Å²": 8.54, "own_wavenumber_cm⁻¹": 293, "quartiles_cm⁻¹": [210, 250, 310]}]}], "bonds_by_method_Å": {"mean from Al#1 to O#2, O#3 and O#4": {"r²SCAN": 1.86, "HSE06": 1.863, "PBEsol": 1.883, "RPBE": 1.893}}, "host_crystal": {"primitive_cell_Å": ["5.3045 5.3045 5.3045", "5.3045 -5.3045 -5.3045", "-5.3045 5.3045 -5.3045"], "supercell_matrices": {"80 sites": [[1, 0, 1], [0, 1, 1], [-1, -1, 0]]}}, "run_times": ["r²SCAN relaxation, force constants and local modes, in VASP, in the small cell (79 atoms): 3,142 s on 16 vCPUs (AMD EPYC).", "HSE06 relaxation and displacements, in VASP, in the small cell (79 atoms): 2,954 s on 32 vCPUs (AMD EPYC).", "PBEsol relaxation and displacements, in VASP, in the small cell (79 atoms): 411 s on 16 vCPUs (AMD EPYC).", "RPBE relaxation and displacements, in VASP, in the small cell (79 atoms): 858 s on 16 vCPUs (AMD EPYC).", "r²SCAN single point at another spin, in VASP, in the small cell (79 atoms): 277 s on 16 vCPUs (Intel Xeon)."]}